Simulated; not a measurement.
{"interface": "coincidence interface of NiAl(110) with O-terminated α-quartz SiO2(0001)", "series": ["Clean interfaces of NiAl(110) with liners and caps", "Clean interfaces of conductors with O-terminated α-quartz SiO2(0001)"], "method": "Plane-wave PAW r²SCAN in our DFT code, at 0 K, with a smooth cutoff centred on 540 eV. The cell is a superlattice of 320 atoms and 174 Å², with no vacuum. The wire, NiAl, has its own lattice, and its partner is strained to fit. The atoms and the period were relaxed with 3×2 k-points in the plane and 0.25 eV of Gaussian smearing. The works are from single points with 5×2 k-points and 0.2 eV, extrapolated to no smearing, each with a search for lower electronic states, magnetic ones included. The superlattice's k-points are staggered along z on purpose, for which our DFT code can warn of an asymmetric mesh. A parted cell has 13 Å of vacuum and a dipole correction, and was shaken and relaxed, with the atoms at the superlattice's second interface held. No reconstruction of a bare face was searched for. r²SCAN+rVV10, PBEsol and RPBE are single points on those structures, scaled to their own volumes of NiAl.", "search": "The learned potentials PET-MAD-XS and PET-MAD proposed forms of a slab, in three independent searches. They made 192 relaxations and 256 short anneals, over translations of one crystal and over the number of NiAl formula units at the interface. DFT's low forms then had 16 anneals of 20 ps on another learned potential. The first three searches were then repeated from new seeds, and DFT's low forms had 80 more anneals, of 40 ps. The orientation and the partner's termination were chosen, and not searched. The interface was kept sharp, so mixing and reaction weren't tried. The wire's termination was chosen too, and it kept its formula, though a real interface may be richer in one of its elements. r²SCAN relaxed 61 of the forms. The lowest (on the finer mesh, where several were close), or a more symmetric one within 0.03 eV of it, was closed into the superlattice, whose second interface is as cut. That was relaxed again when shaken. Nothing there was over 0.05 eV lower.", "known_errors": "On the same structures of nine interfaces with small repeats and no magnetic metal, two of them with compound wires, VASP's r²SCAN (with rVV10 for one), on other k-points, gave works of separation within 0.05 J/m², and within 1.4%, of our DFT code's. In 12 interfaces with elemental wires that were drawn at random, and in five on SiO2, further anneals of twice the length, from another seed, found no form over 0.05 eV lower. No conductor's thickness was tested. A real liner is often amorphous, off its formula, oxidised or mixed with the wire, and a small cell has no widely spaced misfit dislocations.", "lab_check": "This sort missed its lab check, of works of adhesion. Differences between pairs were off by 1.35 J/m², or 143% of their measured size. Ours was the weakest of the one to three interfaces that we calculated for a pair. Those are at 0 K, and their bare faces can be far more reactive than real ones, while most measurements were made hot.", "doubts": ["Some of these results are doubtful; see the notes after them."], "works": {"about": "The work of adhesion parts the two materials, and leaves a perfect face of NiAl, for which any atoms come from or go to its bulk. Where the interface had moved the partner's atoms far, its face was also relaxed as cut, and the lower one counts. The work of separation leaves each face with the atoms that it had at the interface, in the nearest minimum, which needn't be their lowest. The last work parts the wire itself, and leaves its 34 nearest atoms in the cell on the partner, in the nearest minimum. The cut just behind its first, partial layer wasn't tried, and may be weaker.", "work_of_adhesion_J_m2": {"r²SCAN": 5.0, "r²SCAN+rVV10": 5.32, "PBEsol": 4.76, "RPBE": 4.0}, "work_of_separation_J_m2": {"r²SCAN": 5.68, "r²SCAN+rVV10": 6.0, "PBEsol": 5.41, "RPBE": 4.6}, "work_of_parting_within_the_wire_J_m2": {"r²SCAN": 3.37, "r²SCAN+rVV10": 3.8, "PBEsol": 3.55, "RPBE": 2.67}, "bonds_that_the_partners_bare_face_formed_in_r²SCAN_A": {"O-O": [1.44, 1.61, 1.61, 1.61, 1.61, 1.62, 1.62]}, "weaker_cut_by_the_works_of_separation_and_of_parting": {"within the wire": ["r²SCAN", "r²SCAN+rVV10", "PBEsol", "RPBE"]}}, "r²SCAN": {"surface_cells_of_wire_and_partner": [15, 8], "angle_between_their_shortest_lattice_vectors_deg": 30.0, "wire_strain_percent": 0, "partner_principal_strains_percent": [2.9, 0.8], "wire_thickness_A": 12.1, "partner_thickness_A": 10.9, "wire_atoms_in_a_full_layer": 30, "wire_atoms_added_at_the_interface": 4, "wires_outer_layers": [{"atoms": 5, "spacing_from_the_partners_first_layer_A": 0.46}, {"atoms": 29, "spacing_from_the_partners_first_layer_A": 2.39}], "pairs_across_the_interface": {"Al-O": {"shortest_A": 1.72, "within_2.24_A": {"pairs_per_nm2": 14.4, "mean_A": 1.88}}, "Al-Si": {"shortest_A": 2.82}, "Ni-O": {"shortest_A": 2.18, "within_2.28_A": {"pairs_per_nm2": 1.1, "mean_A": 2.21}}, "Ni-Si": {"shortest_A": 3.21}}, "layers": {"the wire's first layer": {"Al": {"atoms": 5, "bader_charge_e": 2.32, "range_of_heights_A": 0.63}}, "the wire's second layer": {"Al": {"atoms": 12, "bader_charge_e": 1.87, "range_of_heights_A": 0.53}, "Ni": {"atoms": 17, "bader_charge_e": -1.49, "range_of_heights_A": 0.4}}, "the partner's first layer": {"O": {"atoms": 8, "bader_charge_e": -1.71, "range_of_heights_A": 1.55}}, "the wire's middle": {"Al": {"atoms": 30, "bader_charge_e": 1.92}, "Ni": {"atoms": 30, "bader_charge_e": -1.96}}, "the partner's middle": {"O": {"atoms": 32, "bader_charge_e": -1.68}, "Si": {"atoms": 12, "bader_charge_e": 3.37}}}, "work_functions_of_the_bare_faces_eV": {"wire": 4.85}, "sum_of_the_sizes_of_the_atoms_moments_muB": {"joined": 0.0, "parted between the materials": 1.6, "parted within the wire": 4.4}, "with_more_or_fewer_of_the_wires_atoms": {"about": "These are on the relaxations' mesh, with atoms taken from or given to bulk NiAl. The search's slabs have only about 8 Å of the wire, with a free face, and could slide and rebuild. Their silica's far side is bare and held as cut. "}}, "structure": {"about": "The superlattice's repeat, relaxed in r²SCAN, in Å. The interface is at z = 11.50, with the wire below it, and x is the wire's [001].", "cell": [[8.591, 0.0, 0.0], [0.0, 20.248, 0.0], [-0.206, -1.118, 22.998]], "atoms": ["Al 0.323 1.729 0.011", "Al 5.979 9.548 0.025", "Ni 7.573 15.771 0.084", "Ni 4.623 15.631 0.084", "Ni 4.376 11.595 0.145", "Al 6.074 5.730 0.183", "Ni 7.407 20.069 0.189", "Ni 1.766 19.882 0.200", "Ni 4.412 19.917 0.238", "Ni 2.131 4.267 0.263", "Ni 7.306 3.600 0.286", "Ni 1.568 7.398 0.301", "Ni 7.726 11.599 0.334", "Ni 4.506 3.777 0.377", "Ni 7.671 7.635 0.387", "Ni 3.167 9.546 0.438", "Ni 1.755 11.624 0.533", "Ni 7.376 17.813 1.773", "Ni 4.696 13.732 1.829", "Ni 4.662 17.791 1.838", "Ni 1.737 17.768 1.904", "Ni 7.425 13.737 1.920", "Al 3.175 15.746 1.941", "Al 0.328 15.734 1.968", "Al 6.058 15.760 1.975", "Ni 7.423 1.649 2.010", "Al 0.364 3.654 2.033", "Al 0.269 19.822 2.046", "Al 3.199 7.735 2.055", "Ni 7.481 9.662 2.058", "Al 6.003 19.864 2.062", "Al 6.047 11.710 2.065", "Ni 7.558 5.652 2.066", "Ni 4.495 5.674 2.066", "Ni 1.721 1.559 2.067", "Ni 4.568 1.609 2.080", "Al 6.010 7.648 2.084", "Ni 1.759 13.706 2.097", "Al 3.125 19.815 2.124", "Ni 1.768 5.702 2.186", "Ni 4.724 9.707 2.190", "Al 6.002 3.660 2.203", "Al 3.270 11.686 2.249", "Al 3.117 3.592 2.252", "Al 0.372 7.698 2.267", "Ni 1.691 9.720 2.312", "Al 0.283 11.717 2.318", "Al 0.271 17.768 3.919", "Al 3.187 17.773 3.942", "Ni 1.754 15.747 3.957", "Al 6.039 17.789 3.964", "Ni 4.622 15.771 3.983", "Ni 7.456 15.751 4.004", "Al 6.033 13.747 4.046", "Ni 7.461 19.809 4.069", "Ni 4.601 19.805 4.069", "Al 3.220 13.745 4.078", "Ni 1.686 19.810 4.081", "Ni 4.611 7.652 4.083", "Al 0.280 1.593 4.095", "Al 6.035 5.634 4.108", "Ni 7.442 7.649 4.109", "Al 0.298 13.749 4.111", "Al 6.037 1.594 4.114", "Ni 7.496 3.618 4.116", "Al 3.142 1.581 4.141", "Al 0.317 5.644 4.144", "Al 6.068 9.687 4.161", "Al 3.166 5.641 4.167", "Ni 1.800 7.680 4.170", "Ni 4.594 3.609 4.174", "Ni 1.681 3.612 4.182", "Al 3.215 9.694 4.198", "Ni 4.667 11.711 4.216", "Al 0.289 9.700 4.218", "Ni 7.420 11.743 4.220", "Ni 1.779 11.715 4.240", "Ni 1.722 17.794 5.886", "Ni 7.492 17.758 5.982", "Ni 4.574 17.799 6.002", "Al 3.141 15.758 6.038", "Al 0.358 15.747 6.045", "Al 6.035 15.761 6.053", "Al 3.137 19.825 6.086", "Al 6.036 19.810 6.086", "Al 0.294 19.809 6.119", "Al 6.034 7.649 6.136", "Ni 7.490 5.646 6.142", "Ni 4.612 1.611 6.148", "Ni 1.772 13.715 6.149", "Ni 4.615 13.749 6.155", "Ni 4.615 5.605 6.156", "Al 3.201 7.663 6.158", "Al 0.312 7.680 6.162", "Al 3.124 3.611 6.173", "Ni 7.464 13.750 6.174", "Ni 7.461 9.694 6.181", "Ni 1.713 5.664 6.182", "Al 6.071 3.603 6.184", "Ni 7.482 1.581 6.187", "Ni 1.677 1.586 6.188", "Ni 1.752 9.713 6.219", "Al 0.301 3.626 6.220", "Ni 4.639 9.683 6.220", "Al 3.211 11.716 6.221", "Al 0.299 11.722 6.244", "Al 6.053 11.740 6.247", "Al 0.358 17.777 7.959", "Al 3.084 17.800 7.960", "Al 6.035 17.763 7.972", "Ni 7.594 15.763 8.028", "Ni 4.488 15.793 8.035", "Ni 4.551 19.788 8.057", "Al 3.151 1.581 8.113", "Al 6.086 5.625 8.115", "Ni 7.444 7.676 8.130", "Ni 1.791 7.684 8.132", "Ni 7.470 19.792 8.137", "Ni 4.544 3.600 8.145", "Al 3.161 5.639 8.147", "Ni 4.608 7.654 8.156", "Al 0.368 13.730 8.159", "Al 6.046 1.527 8.172", "Al 6.073 9.697 8.177", "Al 3.194 9.679 8.197", "Al 3.220 13.725 8.203", "Al 0.292 9.694 8.204", "Ni 1.722 19.839 8.229", "Al 0.285 5.689 8.236", "Al 5.966 13.833 8.243", "Al 0.283 1.580 8.254", "Ni 1.801 11.726 8.263", "Ni 4.635 11.703 8.269", "Ni 7.549 3.610 8.277", "Ni 1.784 15.708 8.286", "Ni 1.724 3.627 8.304", "Ni 7.401 11.772 8.351", "Ni 4.548 17.757 9.768", "Ni 7.479 17.830 9.799", "Ni 6.080 15.842 9.849", "Ni 7.499 13.811 9.948", "Ni 1.686 17.809 9.957", "Ni 4.666 5.700 9.969", "Ni 4.558 1.585 10.005", "Ni 4.678 9.648 10.028", "Ni 1.781 5.651 10.032", "Ni 1.722 9.709 10.057", "Ni 0.327 7.633 10.061", "Ni 1.837 1.588 10.065", "Al 5.967 3.604 10.079", "Ni 7.454 9.603 10.097", "Ni 1.796 13.654 10.111", "Ni 7.394 5.599 10.150", "Ni 7.384 1.651 10.170", "Ni 5.923 19.726 10.172", "Al 6.084 7.665 10.224", "Al 0.246 15.864 10.318", "Al 0.307 11.753 10.327", "Al 0.136 -0.388 10.340", "Al 3.257 11.619 10.352", "Al 3.294 15.815 10.354", "Al 3.140 7.675 10.420", "Al 3.299 -0.498 10.433", "Al 3.249 3.668 10.502", "Al 6.044 11.734 10.570", "Al 0.397 3.592 10.613", "O 4.572 12.351 11.627", "O 3.158 14.543 11.654", "Al 6.009 17.515 11.663", "O 7.634 11.305 11.701", "O 0.195 15.341 12.023", "Al 5.535 0.885 12.091", "Al 1.369 18.363 12.179", "Al 0.942 8.039 12.208", "O 3.638 4.142 12.271", "Al 5.270 5.394 12.289", "O 2.769 7.958 12.296", "O 7.077 5.597 12.303", "O 0.322 -0.429 12.311", "O 0.649 4.188 12.316", "O 2.913 19.206 12.546", "O 7.123 1.442 12.611", "Si 3.950 13.516 12.652", "O 4.614 17.172 12.689", "O 7.234 17.380 12.898", "O 0.469 9.433 13.100", "O 4.989 6.848 13.165", "O 4.473 1.727 13.176", "Si 8.154 10.736 13.182", "Si 8.356 5.191 13.184", "Si 8.211 16.183 13.239", "Si 8.285 0.658 13.373", "Si 4.026 18.431 13.439", "O 5.136 14.282 13.472", "Si 4.018 3.183 13.529", "Si 3.829 7.836 13.544", "O 0.995 17.235 13.680", "O 0.633 6.611 13.695", "O 2.966 12.723 13.705", "O 5.241 19.517 13.729", "O 0.411 11.970 13.821", "O 0.798 1.695 13.928", "O 5.300 4.193 13.954", "O 4.426 9.275 13.987", "O 6.816 10.412 14.004", "O 7.567 15.185 14.350", "O 7.802 4.597 14.605", "O 7.650 -0.152 14.645", "Si 1.767 12.186 14.687", "O 2.928 3.094 14.713", "Si 6.089 14.598 14.763", "O 2.990 7.197 14.773", "O 3.301 17.933 14.806", "Si 5.713 9.663 14.891", "Si 6.160 -0.581 15.094", "Si 1.821 17.389 15.135", "Si 1.459 6.947 15.162", "Si 1.729 2.102 15.179", "Si 6.326 4.408 15.233", "O 2.039 10.776 15.461", "O 6.243 13.198 15.547", "O 6.297 8.319 15.594", "O 1.725 15.915 15.697", "O 5.444 15.699 15.769", "O 2.219 0.702 15.818", "O 1.519 13.304 15.827", "O 0.942 8.317 15.845", "O 6.139 18.265 15.853", "O 5.467 0.565 15.983", "O 5.284 10.725 16.018", "O 5.851 5.712 16.038", "O 1.149 18.490 16.085", "O 1.407 5.658 16.114", "O 6.229 3.091 16.129", "O 0.973 2.981 16.311", "Si 1.545 9.674 16.556", "Si 5.726 12.137 16.654", "Si 1.574 14.654 16.693", "Si 6.061 7.175 16.708", "Si 5.757 16.963 16.735", "Si 1.708 -0.429 16.853", "Si 5.676 1.823 16.964", "Si 1.236 4.371 17.092", "O 4.393 12.657 17.389", "O 2.829 9.267 17.442", "O 0.361 10.268 17.486", "O 0.201 14.780 17.536", "O 4.761 7.503 17.596", "O 4.408 17.219 17.601", "O 4.253 2.206 17.631", "O 7.391 7.077 17.632", "O 2.878 14.740 17.637", "O 7.056 16.726 17.670", "O 0.462 0.126 17.690", "O 6.926 11.944 17.699", "O 2.982 -0.808 17.752", "O -0.119 4.643 17.944", "O 2.574 4.223 18.025", "O 6.755 1.434 18.076", "Si 3.862 8.548 18.445", "Si 3.842 13.735 18.446", "Si 8.051 11.141 18.515", "Si 8.144 15.894 18.523", "Si 3.872 18.392 18.594", "Si 7.951 5.990 18.687", "Si 3.600 3.174 18.745", "Si 8.040 0.761 18.763", "O 0.805 16.750 19.088", "O 5.209 19.068 19.155", "O 5.109 14.418 19.159", "O 4.816 9.605 19.202", "O 0.371 12.284 19.235", "O 0.651 6.563 19.434", "O 4.846 3.885 19.507", "O 0.183 1.961 19.544", "O 3.048 7.688 19.554", "O 2.929 13.099 19.588", "O 7.331 10.213 19.627", "O 6.740 5.651 19.695", "O 7.592 -0.399 19.783", "O 7.417 15.315 19.831", "O 2.962 17.906 19.831", "O 2.768 2.322 19.832", "Si 1.721 12.199 20.113", "O 2.204 10.683 20.132", "Si 5.924 9.851 20.381", "Si 1.805 7.101 20.401", "Si 1.688 17.089 20.406", "Si 6.151 -0.818 20.418", "Si 6.051 14.707 20.443", "Si 5.831 4.633 20.533", "Si 1.350 2.234 20.606", "O 5.475 0.411 21.190", "O 1.165 8.380 21.202", "O 6.087 8.532 21.294", "O 2.344 15.921 21.348", "O 5.422 11.062 21.354", "O 6.557 13.489 21.383", "O 1.010 3.581 21.419", "O 6.410 18.176 21.432", "O 5.229 15.690 21.448", "O 2.326 6.003 21.451", "O 0.728 17.831 21.503", "Al 2.360 9.730 21.535", "O 6.870 3.853 21.569", "O 1.460 12.817 21.640", "O 1.416 0.973 21.668", "O 4.889 5.296 21.715", "Al -0.101 4.444 22.546", "Al 5.874 12.322 22.563", "Al 3.287 5.000 22.596", "Al 5.809 16.915 22.613", "Al 0.069 16.781 22.876", "Al 3.006 16.685 22.894", "Al 5.644 0.659 22.918", "Al 0.334 8.460 22.940", "Al 2.833 0.674 22.972", "Ni 1.487 14.754 22.977", "Al 2.891 12.560 22.989", "Al 0.188 12.480 22.997"]}, "notes_on_the_results": {"doubts": ["The searches didn't all end on one form, so a lower one may have been missed.", "Every layer of the partner has left its own lattice, by 0.31 Å or more, so the values are for that distorted crystal.", "The bare, oxygen-rich face pairs its oxygens in ways that differ from case to case, and the lowest wasn't searched for, so its works may be high.", "For the parted cell our DFT code warned of changed_order (in PBEsol and RPBE).", "For the cell that is parted in the wire our DFT code warned of changed_spin (in r²SCAN and r²SCAN+rVV10) and lost_moment (in PBEsol)."]}, "run_times": ["search for the interface's forms with the learned potentials PET-MAD-XS and PET-MAD, 6 runs (256 atoms): 3,184 to 5,935 s each on 16 vCPUs (AMD EPYC).", "r²SCAN relaxation of a bulk crystal, in our DFT code, 2 runs (2 to 9 atoms): 7 to 10 s each on 8 vCPUs (AMD EPYC).", "r²SCAN relaxation, in our DFT code, 45 runs (252 to 320 atoms): 20 to 128 s each on one H200.", "anneals by molecular dynamics, and relaxations with a learned potential, and not DFT, 14 runs (256 to 270 atoms): 382 to 1,186 s each on one shared H100.", "r²SCAN relaxation, in our DFT code, 26 runs (256 to 320 atoms): 13 to 145 s each on one H100.", "r²SCAN single point, in our DFT code, 9 runs (260 to 320 atoms): 14 to 406 s each on one H200.", "r²SCAN single point, in our DFT code, 4 runs (260 to 316 atoms): 15 to 188 s each on one H100.", "search for the second interface's translation with the learned potential PET-MAD (320 atoms): 1,023 s on 8 vCPUs (AMD EPYC).", "r²SCAN+rVV10 relaxation of a bulk crystal, in our DFT code (2 atoms): 12 s on 8 vCPUs (AMD EPYC).", "r²SCAN+rVV10 single point, in our DFT code, 5 runs (316 to 320 atoms): 86 to 317 s each on one H200.", "PBEsol relaxation of a bulk crystal, in our DFT code (2 atoms): 9 s on 8 vCPUs (AMD EPYC).", "PBEsol single point, in our DFT code, 4 runs (316 to 320 atoms): 39 to 102 s each on one H200.", "RPBE relaxation of a bulk crystal, in our DFT code (2 atoms): 15 s on 8 vCPUs (AMD EPYC).", "RPBE single point, in our DFT code, 4 runs (316 to 320 atoms): 39 to 101 s each on one H200.", "RPBE single point, in our DFT code (320 atoms): 101 s on one H100.", "PBEsol single point, in our DFT code (316 atoms): 62 s on one H100."]}